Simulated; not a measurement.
{"material": "Fddd TiSi₂(111) on I-42d AgInTe₂(110)", "family": "metals on semiconductors and insulators", "design": {"substrate": "AgInTe2", "film": "TiSi2", "fit": 1}, "method": "One abrupt interface between two stoichiometric slabs in vacuum, at 0 K, with the film strained to the substrate. Indices are on the axes of each space group's standard setting. Each crystal was relaxed beforehand in r²SCAN+rVV10 in VASP. The learned potential PET-MAD ranked its faces and endings, and with D3 chose the arrangement, and but for magnetic metals and some other magnets set the film's thinning and inner displacements and each slab's far face, which DFT holds as they are. r²SCAN+rVV10 in our DFT code (PAW, 480 eV, dipole correction) relaxed up to 6 Å on each side of the interface, and the same atoms of each slab alone, for up to three pairs of endings. The values are those of the pair with the highest work of separation less the cost of its two cuts, which is the potential's less what the bare slabs gain in DFT. Band edges are those of the unstrained bulk crystals in HSE06, plus any spin–orbit shift from r²SCAN in VASP, lined up by the atoms' potentials in each slab's middle, and followed to the interface along any field there.", "check_against_measurements": {"summary": "The barriers were compared with published measurements on 249 pairs, whatever face was measured and with a pair's two barriers related by its measured gap, and were 0.45 eV off for electrons and 0.53 for holes (root mean square), with the largest misses on wide gaps. Their differences between two substrates under one metal beat predicting none, though for electrons only narrowly without the gaps of over 5 eV, but those between two metals on one substrate didn't: they were 0.44 eV off against 0.38, though 70% of those measured at 0.2 eV or more had the right sign. The works were compared with those of 62 pairs, mostly from liquid drops on ceramics or glass and then raised by 28% (the median by which the solid metals' calculated surface energies exceed their liquids' measured surface tensions), and were 0.76 J/m² too high on average, most of all on nitrides, SiC and diamond, and their differences were worse than predicting none (1.04 against 0.54 J/m²). The dipole is unchecked. Where two metals' barriers were calculated to differ by 0.65 eV or more, the measured difference was typically a third of that, so a ranking of metals is the calculation's, and may not hold in real contacts. The 25 electron barriers that were calculated at 0.6 eV or less, with 1.5 eV or more for holes, were 0.5 eV too low on average. About a fifth of the library was added after this comparison: most of its magnets, ordered alloys and semimetals, every crystal of over 24 atoms, and those with Pr, Nd or a noble gas. Eleven electron barriers with those metals, seven of them Cr's, were then 0.77 eV off, or 0.43 without Cr on BN, which was 2.2 eV too low. Three more were stopped unfinished.", "properties": {"electron barrier": {"bar": "missed, with an error in a change of substrate of 0.63 eV, against a bar of 0.40 and 1.31 for predicting no change", "least_change_taken_as_resolved": "0.65 eV"}, "hole barrier": {"bar": "missed, with an error in a change of substrate of 0.80 eV, against a bar of 0.40 and 1.71 for predicting no change", "least_change_taken_as_resolved": "0.8 eV"}}, "failed": {"a barrier's change between two metals on one substrate": "an error of 0.44 eV, against a bar of 0.40 and 0.38 for predicting no change", "work of separation": "an error in a change of 1.04 J/m², against a bar of 0.45 and 0.54 for predicting no change"}}, "known_limit": "Against measurements of liquid metals on crystals with a gap, this method's works of separation did worse than predicting no change. They are those of ideal, clean faces, and can be many times the measured ones, above all on diamond, SiC and nitrides. Our DFT code often warns that a k-mesh, which is shifted off Γ, lacks the crystal's symmetry. For 107 bulk crystals with that warning, the HSE06 gaps were within 0.1 eV of VASP's. Its effect on the slabs is untested.", "warnings": ["Nothing tests how far the two crystals would react in time, or whether this interface could be grown. Other faces, endings or oxygen contents can give very different values."], "caution": "Some of these results are doubtful; see the notes after them.", "substrate": {"formula": "AgInTe2", "space_group": "I-42d", "lattice_lengths_A": [6.496, 6.496, 12.691], "face": "(110)", "cells_in_the_ending": 1, "outer_planes_before_relaxing": "AgInTe₂, AgInTe₂ at 2.3 Å", "on_the_relaxed_bare_face": "each element's outermost atom lies at a depth of 0.0 Å for Te, 1.1 Å for In and 1.2 Å for Ag", "hse06_gap_eV": 0.8, "r2scan_rvv10_gap_without_spin_orbit_coupling_eV": 0.55, "spin_orbit_coupling_included": true, "bare_ionisation_energy_eV": 5.24, "bare_electron_affinity_eV": 4.44}, "film": {"formula": "TiSi2", "space_group": "Fddd", "lattice_lengths_A": [4.777, 8.226, 8.508], "face": "(111)", "cells_in_the_ending": 1, "outer_planes_before_relaxing": "Si, Si at 0.9 Å, Ti at 1.3 Å, Ti at 2.2 Å (the cut goes through a plane of Si₂, and leaves it partly filled, with Si)", "on_the_relaxed_bare_face": "each element's outermost atom lies at a depth of 0.0 Å for Si and 0.9 Å for Ti", "note": "The lattice lengths are the unstrained crystal's, and the bare levels the strained film's.", "bare_work_function_eV": 4.59}, "fit": "5 cells of TiSi₂(111) on 2 of AgInTe₂(110), with [2-1-1] along [1-11], in 116.6 Å² and 200 atoms; the film is strained by +4.1% and −0.4% in the plane and −0.7% along its normal", "values": {"electron_barrier_eV": -0.01, "hole_barrier_eV": 0.81, "work_of_separation_J_per_m2": 0.75, "shortest_distance_across_A": 2.42, "interface_dipole_eV": 0.17}, "standard_errors": {"electron_barrier_eV": 0.2, "hole_barrier_eV": 0.2, "interface_dipole_eV": 0.2}, "definitions": {"electron_barrier_eV": "The substrate's conduction edge less the Fermi level.", "hole_barrier_eV": "The Fermi level less the substrate's valence edge.", "work_of_separation_J_per_m2": "The energy to part the interface into two relaxed slabs, with the film still strained.", "shortest_distance_across_A": "The shortest distance between an atom of the substrate and one of the film.", "interface_dipole_eV": "How far joining raises the film's levels against the substrate's, from where a common vacuum level puts them.", "standard_errors": "Rough allowances for tied endings, a field in a slab, charge in r²SCAN's bands or a semimetal's gap on the k-mesh. They aren't statistical, and leave out the method's own error."}, "search": ["the learned potential PET-MAD, with D3's dispersion, relaxed 32 placings, and has a work of separation of 0.93 J/m² for this one", "AgInTe₂ ends, before relaxing and in one cell of its face, in AgInTe₂, AgInTe₂ at 2.3 Å", "TiSi₂ ends, before relaxing and in one cell of its face, in Si, Si at 0.9 Å, Ti at 1.3 Å, Ti at 2.2 Å (the cut goes through a plane of Si₂, and leaves it partly filled, with Si)"], "other_endings": [], "bonding": "shortest distance across 2.42 Å (Si–Ag, the film's atom first); contacts within 1.17 times their covalent radii and 0.7 Å of both atoms' shortest: Si–Ag 3.4 per nm² at 2.42–2.74 Å, Si–Te 3.4 per nm² at 2.53–2.70 Å, Si–In 2.6 per nm² at 2.76–2.80 Å, Ti–In 2.6 per nm² at 2.90–2.97 Å, Ti–Ag 2.6 per nm² at 2.95–3.08 Å, Ti–Te 3.4 per nm² at 3.00–3.20 Å", "structure": {"cell_A": [[7.834, 0.0, 0.0], [2.941, 14.884, 0.0], [0.0, 0.0, 50.4]], "symbols": "Te Ag In Te Te Ag In Te Te Ag In Te Te Ag In Te Te Ag In Te Te Ag In Te Te Ag In Te Te Ag In Te Te Ag In Te Te Ag In Te Te Ag In Te Te Ag In Te Te Ag In Te Te Ag In Te Te Ag In Te Te Ag In Te Te Ag In Te Te Ag In Te Te Ag In Te Te Ag In Te Si Si Ti Ti Si Si Si Si Ti Ti Si Si Si Si Ti Ti Si Si Si Si Ti Ti Si Si Si Si Ti Ti Si Si Si Si Ti Ti Si Si Si Si Ti Ti Si Si Si Si Ti Ti Si Si Si Si Ti Ti Si Si Si Si Ti Ti Si Si Si Si Ti Ti Si Si Si Si Ti Ti Si Si Si Si Ti Ti Si Si Si Si Ti Ti Si Si Si Si Ti Ti Si Si Si Si Ti Ti Si Si Si Si Ti Ti Si Si Si Si Ti Ti Si Si Si Si Ti Ti Si Si Si Si Ti Ti Si Si", "substrate_atoms": 80, "positions_from_the_learned_potential_A": [[3.86, 2.85, 7.42], [8.75, 7.6, 8.17], [6.21, 4.16, 8.11], [6.59, 6.55, 6.91], [2.86, 6.51, 9.75], [3.22, 14.59, 9.44], [2.59, 3.72, 9.74], [7.85, 2.61, 9.74], [6.66, 6.5, 11.97], [6.61, 3.72, 11.99], [3.92, 0.0, 11.99], [3.99, 2.81, 12.01], [7.91, 2.81, 14.27], [2.69, 3.72, 14.29], [0.0, 0.0, 14.29], [2.74, 6.5, 14.31], [3.97, 2.77, 16.56], [3.92, 0.0, 16.58], [6.61, 3.72, 16.58], [6.68, 6.53, 16.6], [2.77, 6.53, 18.86], [0.0, 0.0, 18.88], [2.69, 3.72, 18.88], [7.88, 2.77, 18.9], [6.66, 6.5, 21.16], [6.61, 3.72, 21.18], [3.92, 0.0, 21.18], [3.99, 2.81, 21.2], [7.91, 2.81, 23.45], [2.69, 3.72, 23.47], [0.0, 0.0, 23.47], [2.74, 6.5, 23.49], [4.06, 2.84, 25.98], [3.86, 0.09, 25.68], [6.73, 3.69, 25.84], [6.62, 6.53, 25.84], [2.66, 6.5, 27.95], [3.6, 14.34, 28.71], [4.53, 2.6, 28.77], [0.77, 2.57, 27.72], [9.25, 10.29, 7.42], [3.36, 0.16, 8.17], [3.77, 11.6, 8.11], [4.14, 13.99, 6.91], [8.25, 13.95, 9.75], [5.67, 7.15, 9.44], [7.97, 11.16, 9.74], [5.4, 10.05, 9.74], [4.21, 13.94, 11.97], [4.16, 11.16, 11.99], [9.3, 7.44, 11.99], [9.38, 10.25, 12.01], [5.46, 10.25, 14.27], [8.08, 11.16, 14.29], [5.39, 7.44, 14.29], [8.13, 13.94, 14.31], [9.35, 10.22, 16.56], [9.3, 7.44, 16.58], [4.16, 11.16, 16.58], [4.24, 13.97, 16.6], [8.15, 13.97, 18.86], [5.39, 7.44, 18.88], [8.08, 11.16, 18.88], [5.44, 10.22, 18.9], [4.21, 13.94, 21.16], [4.16, 11.16, 21.18], [9.3, 7.44, 21.18], [9.38, 10.25, 21.2], [5.46, 10.25, 23.45], [8.08, 11.16, 23.47], [5.39, 7.44, 23.47], [8.13, 13.94, 23.49], [9.18, 10.22, 25.78], [9.17, 7.51, 25.6], [3.91, 11.29, 25.52], [4.15, 14.04, 25.87], [8.05, 13.71, 27.89], [5.08, 7.66, 27.89], [7.9, 10.81, 28.28], [4.95, 10.54, 28.02], [1.09, 1.21, 43.49], [5.07, 1.85, 42.88], [6.41, 5.95, 42.57], [7.33, 2.97, 41.75], [4.9, 3.98, 41.16], [5.85, 0.99, 40.43], [7.22, 5.05, 40.18], [8.13, 2.14, 39.19], [5.72, 3.08, 38.9], [6.25, 6.07, 37.98], [7.95, 4.09, 37.67], [4.79, 4.07, 36.74], [6.54, 2.2, 36.48], [7.09, 5.17, 35.54], [0.96, 3.18, 35.24], [5.6, 3.17, 34.32], [7.3, 1.18, 34.01], [7.81, 4.16, 33.05], [5.49, 5.26, 32.82], [6.38, 2.24, 31.96], [4.02, 3.31, 31.53], [0.88, 3.2, 30.63], [6.37, 4.23, 30.51], [7.02, 1.66, 29.55], [8.14, 13.12, 43.49], [4.29, 13.75, 42.88], [2.69, 2.97, 42.57], [6.55, 14.88, 41.75], [1.18, 1.01, 41.16], [5.06, 12.9, 40.43], [3.49, 2.07, 40.18], [7.35, 14.05, 39.19], [2.0, 0.11, 38.9], [2.53, 3.09, 37.98], [4.23, 1.11, 37.67], [1.07, 1.1, 36.74], [5.76, 14.11, 36.48], [3.37, 2.19, 35.54], [5.08, 0.21, 35.24], [1.88, 0.21, 34.31], [6.54, 13.09, 34.04], [4.09, 1.2, 33.03], [1.75, 2.32, 32.85], [5.6, 14.1, 32.02], [0.3, 0.33, 31.53], [5.07, 0.23, 30.54], [2.63, 1.2, 30.57], [6.02, 13.78, 29.58], [8.53, 7.16, 43.49], [4.68, 7.8, 42.88], [6.02, 11.9, 42.57], [6.94, 8.92, 41.75], [4.51, 9.94, 41.16], [5.45, 6.95, 40.43], [6.83, 11.0, 40.18], [7.74, 8.09, 39.19], [5.33, 9.04, 38.9], [5.86, 12.02, 37.98], [7.56, 10.04, 37.67], [4.4, 10.03, 36.74], [6.15, 8.15, 36.48], [6.7, 11.12, 35.54], [8.41, 9.14, 35.24], [5.22, 9.14, 34.3], [6.94, 7.12, 34.04], [7.44, 10.13, 33.06], [5.08, 11.29, 32.86], [5.96, 8.07, 32.04], [3.64, 9.23, 31.59], [8.4, 9.22, 30.67], [6.05, 10.17, 30.73], [6.59, 7.75, 29.76], [4.42, 10.14, 43.49], [8.41, 10.78, 42.88], [9.75, 14.88, 42.57], [2.82, 11.9, 41.75], [8.23, 12.91, 41.16], [9.18, 9.92, 40.43], [10.55, 13.98, 40.18], [3.62, 11.07, 39.19], [9.05, 12.01, 38.9], [6.64, 0.12, 37.98], [3.45, 13.02, 37.67], [8.12, 13.0, 36.74], [9.87, 11.13, 36.48], [10.43, 14.1, 35.54], [4.3, 12.11, 35.24], [8.94, 12.13, 34.3], [2.82, 10.11, 34.05], [3.31, 13.12, 33.04], [8.8, 14.26, 32.82], [9.71, 11.12, 32.06], [7.37, 12.25, 31.55], [4.35, 12.09, 30.55], [9.79, 13.15, 30.6], [2.42, 10.74, 29.75], [4.81, 4.19, 43.49], [0.96, 4.82, 42.88], [2.3, 8.92, 42.57], [3.21, 5.95, 41.75], [8.62, 6.96, 41.16], [1.73, 3.97, 40.43], [3.1, 8.03, 40.18], [4.01, 5.12, 39.19], [1.61, 6.06, 38.9], [2.14, 9.05, 37.98], [3.84, 7.07, 37.67], [8.51, 7.05, 36.74], [2.43, 5.18, 36.48], [2.98, 8.14, 35.54], [4.69, 6.16, 35.24], [1.5, 6.15, 34.3], [3.2, 4.15, 34.02], [3.72, 7.12, 33.06], [9.21, 8.27, 32.87], [2.28, 5.21, 31.95], [7.76, 6.25, 31.55], [4.63, 6.21, 30.61], [2.22, 7.27, 30.5], [2.69, 4.6, 29.66]], "relaxed_positions_A": [[3.86, 2.85, 7.42], [8.75, 7.6, 8.17], [6.21, 4.16, 8.11], [6.59, 6.55, 6.91], [2.86, 6.51, 9.75], [3.22, 14.59, 9.44], [2.59, 3.72, 9.74], [7.85, 2.61, 9.74], [6.66, 6.5, 11.97], [6.61, 3.72, 11.99], [3.92, 0.0, 11.99], [3.99, 2.81, 12.01], [7.91, 2.81, 14.27], [2.69, 3.72, 14.29], [0.0, 0.0, 14.29], [2.74, 6.5, 14.31], [3.97, 2.77, 16.56], [3.92, 0.0, 16.58], [6.61, 3.72, 16.58], [6.68, 6.53, 16.6], [2.77, 6.53, 18.86], [0.0, 0.0, 18.88], [2.69, 3.72, 18.88], [7.88, 2.77, 18.9], [6.66, 6.5, 21.16], [6.61, 3.72, 21.18], [3.92, 0.0, 21.18], [3.99, 2.81, 21.2], [7.91, 2.81, 23.45], [2.69, 3.72, 23.47], [0.0, 0.0, 23.47], [2.74, 6.5, 23.49], [4.04, 2.84, 26.02], [3.86, 0.09, 25.69], [6.69, 3.69, 25.83], [6.64, 6.54, 25.82], [2.71, 6.42, 28.03], [3.58, 14.24, 28.75], [4.61, 2.55, 28.79], [0.74, 2.6, 27.66], [9.25, 10.29, 7.42], [3.36, 0.16, 8.17], [3.77, 11.6, 8.11], [4.14, 13.99, 6.91], [8.25, 13.95, 9.75], [5.67, 7.15, 9.44], [7.97, 11.16, 9.74], [5.4, 10.05, 9.74], [4.21, 13.94, 11.97], [4.16, 11.16, 11.99], [9.3, 7.44, 11.99], [9.38, 10.25, 12.01], [5.46, 10.25, 14.27], [8.08, 11.16, 14.29], [5.39, 7.44, 14.29], [8.13, 13.94, 14.31], [9.35, 10.22, 16.56], [9.3, 7.44, 16.58], [4.16, 11.16, 16.58], [4.24, 13.97, 16.6], [8.15, 13.97, 18.86], [5.39, 7.44, 18.88], [8.08, 11.16, 18.88], [5.44, 10.22, 18.9], [4.21, 13.94, 21.16], [4.16, 11.16, 21.18], [9.3, 7.44, 21.18], [9.38, 10.25, 21.2], [5.46, 10.25, 23.45], [8.08, 11.16, 23.47], [5.39, 7.44, 23.47], [8.13, 13.94, 23.49], [9.19, 10.2, 25.76], [9.21, 7.49, 25.63], [3.9, 11.3, 25.53], [4.14, 14.06, 25.86], [8.03, 13.65, 27.89], [5.12, 7.63, 27.87], [7.88, 10.73, 28.28], [4.95, 10.49, 27.98], [1.07, 1.26, 43.53], [5.05, 1.9, 42.93], [6.39, 5.99, 42.62], [7.3, 3.02, 41.8], [4.87, 4.03, 41.2], [5.82, 1.04, 40.48], [7.19, 5.1, 40.22], [8.1, 2.19, 39.24], [5.7, 3.13, 38.95], [6.23, 6.12, 38.03], [7.93, 4.14, 37.72], [4.77, 4.12, 36.79], [6.51, 2.25, 36.52], [7.07, 5.22, 35.58], [0.94, 3.23, 35.28], [5.58, 3.2, 34.33], [7.29, 1.23, 34.03], [7.8, 4.19, 33.1], [5.5, 5.3, 32.84], [6.39, 2.23, 31.9], [4.06, 3.33, 31.53], [0.86, 3.2, 30.63], [6.38, 4.32, 30.58], [7.09, 1.56, 29.48], [8.12, 13.16, 43.53], [4.27, 13.8, 42.93], [2.67, 3.02, 42.62], [6.52, 14.93, 41.8], [1.15, 1.06, 41.2], [5.04, 12.95, 40.48], [3.47, 2.12, 40.22], [7.32, 14.09, 39.24], [1.97, 0.15, 38.95], [2.51, 3.14, 38.03], [4.21, 1.16, 37.72], [1.04, 1.15, 36.79], [5.73, 14.16, 36.52], [3.35, 2.24, 35.58], [5.05, 0.25, 35.28], [1.87, 0.23, 34.33], [6.52, 13.13, 34.08], [4.06, 1.24, 33.09], [1.75, 2.32, 32.85], [5.6, 14.1, 32.03], [0.32, 0.33, 31.53], [5.09, 0.18, 30.53], [2.64, 1.17, 30.53], [6.02, 13.73, 29.6], [8.51, 7.21, 43.53], [4.66, 7.85, 42.93], [6.0, 11.95, 42.62], [6.91, 8.97, 41.8], [4.48, 9.99, 41.2], [5.43, 7.0, 40.48], [6.8, 11.05, 40.22], [7.71, 8.14, 39.24], [5.3, 9.08, 38.95], [5.84, 12.07, 38.03], [7.54, 10.09, 37.72], [4.38, 10.08, 36.79], [6.12, 8.2, 36.52], [6.68, 11.17, 35.58], [8.38, 9.18, 35.28], [5.19, 9.15, 34.33], [6.92, 7.18, 34.08], [7.42, 10.16, 33.1], [5.06, 11.29, 32.89], [5.94, 8.07, 32.03], [3.65, 9.24, 31.66], [8.37, 9.22, 30.72], [6.02, 10.14, 30.75], [6.65, 7.73, 29.74], [4.4, 10.19, 43.53], [8.38, 10.83, 42.93], [9.72, 14.92, 42.62], [2.8, 11.95, 41.8], [8.21, 12.96, 41.2], [9.15, 9.97, 40.48], [10.52, 14.03, 40.22], [3.6, 11.12, 39.24], [9.03, 12.06, 38.95], [6.62, 0.16, 38.03], [3.43, 13.07, 37.72], [8.1, 13.05, 36.79], [9.85, 11.18, 36.52], [10.4, 14.15, 35.58], [4.27, 12.16, 35.28], [8.91, 12.15, 34.32], [2.81, 10.15, 34.11], [3.29, 13.16, 33.1], [8.78, 14.27, 32.85], [9.7, 11.08, 32.08], [7.39, 12.24, 31.57], [4.35, 12.03, 30.54], [9.8, 13.1, 30.65], [2.4, 10.65, 29.78], [4.79, 4.23, 43.53], [0.94, 4.87, 42.93], [2.28, 8.97, 42.62], [3.19, 6.0, 41.8], [8.6, 7.01, 41.2], [1.71, 4.02, 40.48], [3.08, 8.08, 40.22], [3.99, 5.16, 39.24], [1.58, 6.11, 38.95], [2.12, 9.1, 38.03], [3.82, 7.12, 37.72], [8.49, 7.1, 36.79], [2.4, 5.23, 36.52], [2.96, 8.19, 35.58], [4.66, 6.21, 35.28], [1.48, 6.16, 34.32], [3.19, 4.21, 34.03], [3.71, 7.13, 33.11], [9.22, 8.28, 32.91], [2.27, 5.2, 31.87], [7.78, 6.3, 31.62], [4.63, 6.27, 30.59], [2.22, 7.3, 30.54], [2.74, 4.43, 29.59]], "largest_force_eV_per_A": 0.064}, "notes_on_the_results": {"warnings": ["The Fermi level has reached r²SCAN's own conduction band, whose carriers hold it back, so the barriers are less sure. The edges are read just behind the relaxed atoms.", "A negative barrier's size isn't reliable, since the edges were corrected after the charge had settled, and the k-mesh misses the band's extremum. It means that there is little or no barrier, and that the other is about the gap.", "The joined cell has rearranged, moving an atom of In in AgInTe₂ by 2.4 Å, and another search could end elsewhere.", "The crystals have begun to react or mix, and the values include that. These atoms have lost at least half of their shortest bonds to their own crystal, and are bonded to the other: 1 In of AgInTe₂ (from Te to Si)."]}, "run_times": ["structure search with the learned potential PET-MAD and D3 (200 atoms): 403 s on 16 vCPUs (AMD EPYC).", "r²SCAN+rVV10 potentials and edges of a bulk crystal in our DFT code (8 atoms): 6 s on 16 vCPUs (AMD EPYC).", "HSE06 band edges of a bulk crystal in our DFT code (8 atoms): 16 s on 16 vCPUs (AMD EPYC).", "r²SCAN+rVV10 relaxation of a slab in our DFT code, 3 runs (80 to 200 atoms): 87 to 1,122 s each on 16 vCPUs (Intel Xeon).", "r²SCAN+rVV10 single point of a slab in our DFT code, 3 runs (80 to 200 atoms): 65 to 807 s each on 16 vCPUs (Intel Xeon)."]}